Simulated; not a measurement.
{"series": "Adsorption of HNMe2 on metals with adsorbed O", "what_changes": "the metal, with its usual cover of O", "about": "These values are gathered from the members' own records, and the series may have further members that aren't given here. A pair of members is compared in the methods that have both. The methods disagree on it if two put it in opposite orders, each by more than any stated margin, and it's otherwise too close to tell if one is within that margin. Signs are counted likewise. A percentage is null where the mean size is within the margin. Agreement between methods doesn't show that they're right.", "quantities": [{"quantity": "adsorption energy, in eV", "methods_and_checks": ["Plane-wave PAW DFT, with one adsorbate in a periodic slab's cell. A learned potential proposed the poses, r²SCAN+rVV10 relaxed the best, and the other functionals took its lowest structure, which they relaxed again on metals and left as it was elsewhere, so another form may be lower in them. Each value is for the lowest structure found in which the adsorbate stays whole, counted from the clean slab and the free adsorbate, and is negative for binding. A member that reacted in every start, or in effect in its lowest structure, is missing. Reactions weren't searched for and no barrier was calculated, so a member with no remark on a lower product may be only metastable too. Members can also differ in their cell, as each one's coverage shows, and unlike surfaces in their slab's thickness and in how fully they're ended."], "members": [{"member": "Mo(110), with half a layer of O in threefold hollows (2×1)", "note": "0.9 per nm²; N bonded to the surface's Mo at 2.38 Å, hydrogen-bonded; its class is unchecked against measurements", "r²SCAN+rVV10": -1.42, "rev-vdW-DF2": -1.28, "vdW-DF2": -1.05}, {"member": "Ru(0001), with a quarter layer of O in hcp hollows (2×2)", "note": "1.0 per nm²; N bonded to the surface's Ru at 2.29 Å; its class is unchecked against measurements", "r²SCAN+rVV10": -1.67, "rev-vdW-DF2": -1.49, "vdW-DF2": -1.19}, {"member": "W(110), with half a layer of O in threefold hollows (2×1)", "note": "0.9 per nm²; N bonded to the surface's W at 2.36 Å; its class is unchecked against measurements", "r²SCAN+rVV10": -1.39, "rev-vdW-DF2": -1.25, "vdW-DF2": -1.01}, {"member": "Ir(111), with a quarter layer of O in fcc hollows (2×2)", "note": "1.0 per nm²; N bonded to the surface's Ir at 2.20 Å; its class is unchecked against measurements", "r²SCAN+rVV10": -1.84, "rev-vdW-DF2": -1.61, "vdW-DF2": -1.22}, {"member": "Pt(111), with a quarter layer of O in fcc hollows (2×2)", "note": "0.9 per nm²; N bonded to the surface's Pt at 2.18 Å; its class is unchecked against measurements", "r²SCAN+rVV10": -1.58, "rev-vdW-DF2": -1.37, "vdW-DF2": -1.09}], "agreement": {"margin": 0.05, "all methods": {"on_each_member's_sign": {"agree": 5, "disagree": 0}, "on_each_pair's_order": {"agree": 7, "disagree": 0, "too_close_to_tell": 3}}, "rev-vdW-DF2 against r²SCAN+rVV10": {"on_each_member's_sign": {"agree": 5, "disagree": 0}, "on_each_pair's_order": {"agree": 9, "disagree": 0, "too_close_to_tell": 1}, "mean_difference": 0.18, "mean_absolute_difference_as_percent_of_the_mean_size": 11.4, "mean_absolute_difference_in_changes_between_members_as_percent_of_their_mean_size": 21.7}, "vdW-DF2 against r²SCAN+rVV10": {"on_each_member's_sign": {"agree": 5, "disagree": 0}, "on_each_pair's_order": {"agree": 7, "disagree": 0, "too_close_to_tell": 3}, "mean_difference": 0.468, "mean_absolute_difference_as_percent_of_the_mean_size": 29.6, "mean_absolute_difference_in_changes_between_members_as_percent_of_their_mean_size": 53.0}}}]}